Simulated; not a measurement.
{"series": "Pairs of F on a site of O with a defect on a site of Hf in monoclinic HfO2, at the charge -3", "what_changes": "the partner", "about": "These values are gathered from the members' own records, and the series may have further members that aren't given here. A pair of members is compared in the methods that have both. The methods disagree on it if two put it in opposite orders, each by more than any stated margin, and it's otherwise too close to tell if one is within that margin. Signs are counted likewise. A percentage is null where the mean size is within the margin. Agreement between methods doesn't show that they're right.", "quantities": [{"quantity": "the relaxation volume with the Fermi level tied to the valence band's edge, in Å³", "methods_and_checks": ["Plane-wave PAW DFT, from supercells' stresses, with each method on its own lattice. Against measurements, and as a share of their mean size, HSE06 missed the volumes of 12 dopants in Si, Ge, GaAs and diamond by 20% on average, the pressure shifts of 16 levels in Si, Ge, GaAs and InP by 19%, and the traceless dipoles of 6 defects in Si and diamond by 26%, with every clear sign right. Most of those levels' shifts are largely the band's own. No other host was checked, and so no oxide or nitride."], "members": [{"member": "Ba on a site of Hf", "HSE06": 19.6, "DD-r²SCAN": 22.7, "r²SCAN": 22.5}, {"member": "a vacancy of Hf", "HSE06": 7.5, "DD-r²SCAN": 9.6, "r²SCAN": 8.8}], "agreement": {"margin": 0.7, "all methods": {"on_each_member's_sign": {"agree": 2, "disagree": 0}, "on_each_pair's_order": {"agree": 1, "disagree": 0}}, "DD-r²SCAN against HSE06": {"on_each_member's_sign": {"agree": 2, "disagree": 0}, "on_each_pair's_order": {"agree": 1, "disagree": 0}, "mean_difference": 2.6, "mean_absolute_difference_as_percent_of_the_mean_size": 19.2, "mean_absolute_difference_in_changes_between_members_as_percent_of_their_mean_size": 8.3}, "r²SCAN against HSE06": {"on_each_member's_sign": {"agree": 2, "disagree": 0}, "on_each_pair's_order": {"agree": 1, "disagree": 0}, "mean_difference": 2.1, "mean_absolute_difference_as_percent_of_the_mean_size": 15.5, "mean_absolute_difference_in_changes_between_members_as_percent_of_their_mean_size": 13.2}}}]}